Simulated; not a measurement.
{"property": "nucleation of a metal on a surface: a small cluster, flat against heaped", "metal": "Sn", "atoms": 4, "substrate": "θ-TaN(0001), with a full layer of NH in the places of the next N", "series": ["Sn clusters on θ-TaN(0001), with a full layer of NH in the places of the next N, by the number of atoms", "Clusters of 4 atoms on θ-TaN(0001), with a full layer of NH in the places of the next N, by the metal", "Clusters of 4 Sn atoms, by the substrate"], "slab": "The slab was cut from the bulk crystal, with 7 atomic layers, and Ta outermost on both sides before its top was covered. The lowest 3 are held at the bulk's places. Its cell has 108 atoms. θ-TaN has the structure of WC, and isn't the usual hexagonal phase, ε. Barrier films are mostly cubic or amorphous. The full, ordered layer is an idealised ending.", "method": "Plane-wave PAW DFT, with a dipole correction, a 3×3 k-mesh and 0.15 eV of Gaussian smearing, from which the energies are extrapolated to none. PBEsol (cutoff 510 eV) chose the structures. r²SCAN+rVV10 (510 eV) and RPBE (510 eV) relaxed those again wherever they give a value, with no wider search. All are on r²SCAN+rVV10's lattice. In the DFT code each final energy had a search for lower electronic states with collinear spins, which doesn't try every magnetic order. There is no spin–orbit, zero-point or thermal term, and no vibrations were calculated. The free atom is in each method's lowest state, which needn't be the real atom's.", "search": "The learned potentials PET-MAD-S v1.6.0 and PET-OMat-S v1.0.0 (with D3) and a third one relaxed 522 random, grown and altered starts, some of them as deep as the lone adatom, and any that split or came within 4.3 Å of its periodic image was dropped. PBEsol at 450 eV on a 2×2 k-mesh shifted off Γ began to relax 18 of their low structures, and went on with 7, of which 3 had the full settings. A potential also chose some of the relaxations' steps, but every structure here ends on DFT's own forces (at most 0.06 eV/Å, or 0.08 in the other relaxed methods).", "definitions": "A cluster is heaped if an atom sits on top of others, or stands over 1.2 Å above one and clearly further from the slab, so an upright one counts. Any other is called flat, and can be tilted, puckered or even three-dimensional. Either may be a saddle. One under which a bond of the slab has parted counts apart, as reacted. Reactions, alloying and defects weren't searched for. But for their difference, the energies are of the lower of flat and heaped, and a positive binding is a gain.", "known_errors": "This method missed our own marks against measurements. In r²SCAN+rVV10, dimers' binding on metals had a median error of 47% (0.09 eV; always guessing the measured median gives 34%), too strong in 6 of 14, with the right sign in 10 of 11 changes over 0.1 eV. Lone atoms' binding, nearly all on metals, had a median error of 26% (0.53 eV; always guessing the measured median gives 15%), too strong in 21 of 26, with the right sign in 48 of 62 changes over 0.1 eV. Whether the flat cluster of six is the lower gave the observed wetting in 50 of 59 pairs, and wrongly said 'wets' in 9 and 'does not wet' in 0, while guessing that metals alone are wetted gets 50. No nitride, silica or passivated face was among these. A search of twice the effort from another seed, on 25 random pairs of this sort, ended over 0.1 eV lower for 8 of 129 structures and as much higher for 1 (by at most 1.2 eV, or 11% of that one's binding against free atoms). It found 6 forms that the first hadn't, and missed 3. With a denser mesh (and a metal one layer thicker) or a wider sheet, the binding per atom of 12 clusters of four against free atoms moved by at most 0.09 eV (2%). Heaped less flat moved by at most 0.11 eV (10% of its mean size), but for one case whose new search missed the lowest heap, by 2.0 eV.", "doubts": ["Some of these results are doubtful; see the notes after them."], "energies_eV": {"heaped less flat, for the whole cluster (positive if flat is lower)": {"PBEsol": -0.07, "r²SCAN+rVV10": -0.09, "RPBE": 0.32}, "binding per atom, against lone adatoms": {"PBEsol": -0.13, "r²SCAN+rVV10": -0.26, "RPBE": 0.29}, "binding of the last atom, against a lone adatom": {"PBEsol": 0.72, "r²SCAN+rVV10": 0.59, "RPBE": 2.1}, "binding per atom, against free atoms": {"PBEsol": 2.69, "r²SCAN+rVV10": 2.58, "RPBE": 2.11}, "binding against two clusters, of 2 and 2 atoms": {"PBEsol": 1.18, "r²SCAN+rVV10": 0.98, "RPBE": 2.87}}, "agreement_on_the_sign": {"heaped less flat, for the whole cluster (positive if flat is lower)": "the methods disagree", "binding per atom, against lone adatoms": "the methods disagree"}, "structures_in_PBEsol": {"surface_cell_ang": [[10.15, 0.0], [-5.07, 8.79]], "flat": {"shape": "planar", "raised_atoms": 0, "distances_between_neighbours_ang": [2.83, 2.83, 2.83, 2.83, 2.95], "each_atom's_nearest_in_the_slab_ang": ["H 2.89, H 2.98, H 2.99", "H 2.89, H 2.89, H 2.89", "H 2.89, H 2.99, H 3.00", "H 2.80, H 2.97, H 2.98"], "heights_over_the_clean_slab's_highest_atom_but_H_ang": [3.45, 3.36, 3.45, 3.39], "largest_move_of_a_slab_atom_but_H_ang": 0.02, "bader_charge_e": -0.08, "atoms'_Hirshfeld_moments_muB": [0.0, 0.0, 0.0, 0.0], "moment_of_the_cell_muB": 0.0, "work_function_eV": 4.02, "binding_within_the_cluster_lifted_off_and_frozen_eV": 10.03, "binding_of_that_frozen_cluster_to_the_slab_eV": 0.64, "distance_to_its_periodic_image_ang": 5.3, "atoms_from_its_middle_ang": ["Sn 0.00 1.47 0.04", "Sn 2.42 0.01 -0.05", "Sn 0.00 -1.47 0.04", "Sn -2.42 -0.01 -0.02"], "nearest_slab_atoms_ang": ["H -0.94 0.00 -2.40", "H 1.57 1.48 -2.39", "H 4.12 0.00 -2.39", "H 1.57 -1.48 -2.39", "H -3.49 -1.44 -2.39", "H -3.49 1.45 -2.39", "H -0.95 2.92 -2.39", "H -0.95 -2.92 -2.39"]}, "heaped": {"shape": "planar", "raised_atoms": 1, "distances_between_neighbours_ang": [2.79, 2.79, 2.92, 2.92, 2.95], "each_atom's_nearest_in_the_slab_ang": ["N 2.32, H 2.38, H 2.60, H 2.61", "H 2.66, H 3.05, H 3.06", "H 2.66, H 3.00", "H 3.35"], "heights_over_the_clean_slab's_highest_atom_but_H_ang": [2.28, 3.35, 3.33, 4.04], "largest_move_of_a_slab_atom_but_H_ang": 0.15, "bader_charge_e": 0.13, "atoms'_Hirshfeld_moments_muB": [0.0, 0.0, 0.0, 0.0], "moment_of_the_cell_muB": 0.0, "work_function_eV": 4.38, "binding_within_the_cluster_lifted_off_and_frozen_eV": 9.97, "binding_of_that_frozen_cluster_to_the_slab_eV": 0.78, "distance_to_its_periodic_image_ang": 5.9, "atoms_from_its_middle_ang": ["Sn 1.17 1.96 -0.97", "Sn 1.27 -0.76 0.10", "Sn -1.27 0.75 0.08", "Sn -1.16 -1.96 0.79"], "nearest_slab_atoms_ang": ["N 0.72 1.19 -3.11", "H 0.28 0.41 -2.54", "H 0.72 4.20 -2.24", "H 3.33 2.69 -2.24", "H 0.63 -1.87 -2.23", "H -1.87 -0.42 -2.23", "H -1.86 2.58 -2.22", "H 3.22 -0.35 -2.22", "N 0.70 4.10 -3.26", "N 3.26 2.62 -3.26", "H -1.84 -3.25 -2.23"]}}, "lone_adatom": {"binding_against_the_free_atom_eV": {"PBEsol": 2.82, "r²SCAN+rVV10": 2.84, "RPBE": 1.82}, "in_PBEsol": {"each_atom's_nearest_in_the_slab_ang": ["N 2.17, N 2.17, N 2.17"], "heights_over_the_clean_slab's_highest_atom_but_H_ang": [1.54], "largest_move_of_a_slab_atom_but_H_ang": 0.15, "bader_charge_e": 1.1, "atoms'_Hirshfeld_moments_muB": [0.0], "moment_of_the_cell_muB": 0.0, "work_function_eV": 2.73}}, "free_atom's_unpaired_electrons": {"PBEsol": 2.0, "r²SCAN+rVV10": 2.0, "RPBE": 2.0}, "clean_slab_in_PBEsol": {"work_function_eV": 2.85}, "other_runs": "Those of the lone adatom, the clean slab and the other references are in this pair's record of two atoms, and each smaller cluster's in its own.", "notes_on_the_results": {"doubts": ["The flat cluster rests on top of the surface's caps, 1.1 Å higher than the foot of the heaped one, which reaches between them, so heaped less flat isn't a preference of shape. Starts at the lone adatom's depth left no lower intact flat one, though a flat one between them may have been missed.", "The program questioned the state or energy of the heaped cluster of 3 in r²SCAN+rVV10 (lower_energy_magnetic_state), the flat cluster in r²SCAN+rVV10 (lower_energy_magnetic_state), the heaped cluster in r²SCAN+rVV10 (lower_energy_magnetic_state), the free atom in PBEsol (fractionally_occupied_shell) and the clean slab in r²SCAN+rVV10 (lower_energy_magnetic_state).", "The clean slab is magnetic in r²SCAN+rVV10, which may be an artefact, and the energies there include whatever of that magnetism the metal quenches."]}, "run_times": ["relaxations with a learned potential, and not DFT, 5 runs (112 atoms): 1 to 16 s each on one shared H100.", "search for a cluster's structures on the learned potential PET-MAD-S v1.6.0 (112 atoms): 598 s on 8 vCPUs (AMD EPYC).", "search for a cluster's structures on the learned potential PET-OMat-S v1.0.0 (112 atoms): 609 s on 8 vCPUs (AMD EPYC).", "PBEsol points of a first look at a cluster, in the DFT code, 7 runs (112 atoms): 107 to 437 s each on 8 vCPUs (AMD EPYC, AMD EPYC 9755, Intel Xeon).", "PBEsol points of a first look at a cluster (first steps chosen on PET-MAD-S v1.6.0, corrected to them), in the DFT code, 6 runs (112 atoms): 137 to 378 s each on 8 vCPUs (AMD EPYC 9755, Intel Xeon).", "PBEsol points of a first look at a cluster (first steps chosen on PET-OMat-S v1.0.0, corrected to them), in the DFT code, 5 runs (112 atoms): 126 to 161 s each on 8 vCPUs (AMD EPYC, AMD EPYC 9755, Intel Xeon).", "PBEsol points that relax a cluster, with the search for lower states, in the DFT code, 2 runs (112 atoms): 346 to 710 s each on 32 vCPUs (AMD EPYC).", "PBEsol points that relax a cluster, with the search for lower states (first steps chosen on PET-OMat-S v1.0.0, corrected to them), in the DFT code (112 atoms): 891 s on 32 vCPUs (Intel Xeon).", "search for a cluster's structures at the lone adatom's depth, on the learned potential PET-MAD-S v1.6.0 (112 atoms): 142 s on 16 vCPUs (AMD EPYC).", "search for a cluster's structures at the lone adatom's depth, on the learned potential PET-OMat-S v1.0.0 (112 atoms): 120 s on 16 vCPUs (AMD EPYC).", "r²SCAN+rVV10 points that relax a cluster, with the search for lower states, in the DFT code, 2 runs (112 atoms): 1,739 to 3,858 s each on 32 vCPUs (AMD EPYC, Intel Xeon).", "RPBE points that relax a cluster, with the search for lower states, in the DFT code, 2 runs (112 atoms): 824 to 993 s each on 32 vCPUs (AMD EPYC, Intel Xeon).", "PBEsol single points of a cluster lifted off its slab, with the search for lower states, in the DFT code, 2 runs (4 atoms): 15 to 18 s each on 8 vCPUs (AMD EPYC, AMD EPYC 9755)."]}